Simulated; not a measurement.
{"series": "Adsorption of the radicals CH3, NH2, OH and F on amorphous SiO₂ with 4.1 Si–CH₃ per nm²", "what_changes": "the element", "about": "These values are gathered from the members' own records, and the series may have further members that aren't given here. A pair of members is compared in the methods that have both. The methods disagree on it if two put it in opposite orders, each by more than any stated margin, and it's otherwise too close to tell if one is within that margin. Signs are counted likewise. A percentage is null where the mean size is within the margin. Agreement between methods doesn't show that they're right.", "quantities": [{"quantity": "adsorption energy, in eV", "methods_and_checks": ["Plane-wave PAW DFT, with one adsorbate in a periodic slab's cell. A learned potential proposed the poses, r²SCAN+rVV10 relaxed the best, and the other functionals took its lowest structure, which they relaxed again on metals and left as it was elsewhere, so another form may be lower in them. Each value is for the lowest structure found in which the adsorbate stays whole, counted from the clean slab and the free adsorbate, and is negative for binding. A member that reacted in every start, or in effect in its lowest structure, is missing. Reactions weren't searched for and no barrier was calculated, so a member with no remark on a lower product may be only metastable too. Members can also differ in their cell, as each one's coverage shows, and unlike surfaces in their slab's thickness and in how fully they're ended."], "members": [{"member": "NH2", "note": "0.7 per nm²; no bond to the surface, reaching below the outermost atoms; its class is unchecked against measurements", "r²SCAN+rVV10": -0.36, "rev-vdW-DF2": -0.35, "RPBE-D3": -0.35, "HSE06-D3": -0.37, "ωB97M-V": -0.36}, {"member": "OH", "note": "0.7 per nm²; O bonded to the surface's Si at 1.63 Å, with 1 Si–O bond of the slab opened; the search also met a lower product of a reaction, at -2.52 eV in r²SCAN+rVV10; its class is unchecked against measurements", "r²SCAN+rVV10": -1.42, "rev-vdW-DF2": -1.48, "RPBE-D3": -1.46, "HSE06-D3": -1.35, "ωB97M-V": -1.31}, {"member": "F", "note": "0.7 per nm²; F bonded to the surface's Si at 1.60 Å, reaching below the outermost atoms; the search also met a lower product of a reaction, at -3.26 eV in r²SCAN+rVV10; its class is unchecked against measurements", "r²SCAN+rVV10": -1.74, "rev-vdW-DF2": -1.94, "RPBE-D3": -1.56, "HSE06-D3": -1.34, "ωB97M-V": -1.18}], "agreement": {"margin": 0.05, "all methods": {"on_each_member's_sign": {"agree": 3, "disagree": 0}, "on_each_pair's_order": {"agree": 2, "disagree": 1}}, "rev-vdW-DF2 against r²SCAN+rVV10": {"on_each_member's_sign": {"agree": 3, "disagree": 0}, "on_each_pair's_order": {"agree": 3, "disagree": 0}, "mean_difference": -0.0833, "mean_absolute_difference_as_percent_of_the_mean_size": 7.7, "mean_absolute_difference_in_changes_between_members_as_percent_of_their_mean_size": 15.2}, "RPBE-D3 against r²SCAN+rVV10": {"on_each_member's_sign": {"agree": 3, "disagree": 0}, "on_each_pair's_order": {"agree": 3, "disagree": 0}, "mean_difference": 0.05, "mean_absolute_difference_as_percent_of_the_mean_size": 6.5, "mean_absolute_difference_in_changes_between_members_as_percent_of_their_mean_size": 15.9}, "HSE06-D3 against r²SCAN+rVV10": {"on_each_member's_sign": {"agree": 3, "disagree": 0}, "on_each_pair's_order": {"agree": 2, "disagree": 0, "too_close_to_tell": 1}, "mean_difference": 0.153, "mean_absolute_difference_as_percent_of_the_mean_size": 13.6, "mean_absolute_difference_in_changes_between_members_as_percent_of_their_mean_size": 29.7}, "ωB97M-V against r²SCAN+rVV10": {"on_each_member's_sign": {"agree": 3, "disagree": 0}, "on_each_pair's_order": {"agree": 2, "disagree": 1}, "mean_difference": 0.223, "mean_absolute_difference_as_percent_of_the_mean_size": 19.0, "mean_absolute_difference_in_changes_between_members_as_percent_of_their_mean_size": 40.6}}}]}